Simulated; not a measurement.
{"series": "Pairs of vanadium on a site of Si with a defect on a site of Si in 4H-SiC, at the charge -2", "what_changes": "the partner", "about": "These values are gathered from the members' own records, and the series may have further members that aren't given here. A pair of members is compared in the methods that have both. The methods disagree on it if two put it in opposite orders, each by more than any stated margin, and it's otherwise too close to tell if one is within that margin. Signs are counted likewise. A percentage is null where the mean size is within the margin. Agreement between methods doesn't show that they're right.", "quantities": [{"quantity": "the relaxation volume with the Fermi level tied to the valence band's edge, in Å³", "methods_and_checks": ["Plane-wave PAW DFT, from supercells' stresses, with each method on its own lattice. Against measurements, and as a share of their mean size, HSE06 missed the volumes of 12 dopants in Si, Ge, GaAs and diamond by 20% on average, the pressure shifts of 16 levels in Si, Ge, GaAs and InP by 19%, and the traceless dipoles of 6 defects in Si and diamond by 26%, with every clear sign right. Most of those levels' shifts are largely the band's own. No other host was checked, and so no oxide or nitride."], "members": [{"member": "Al on a site of Si", "note": "In the search this pair lay above its separated parts at every Fermi level, so it isn't bound, and would last only while they can't move.", "HSE06": 10.2, "DD-r²SCAN": 10.4, "r²SCAN": 9.9}, {"member": "B on a site of Si", "note": "In the search this pair lay above its separated parts at every Fermi level, so it isn't bound, and would last only while they can't move.", "HSE06": 0.0, "DD-r²SCAN": 0.4, "r²SCAN": -0.1}, {"member": "Be on a site of Si", "HSE06": 2.9, "DD-r²SCAN": 3.2, "r²SCAN": 2.9}, {"member": "Ga on a site of Si", "note": "In the search this pair lay above its separated parts at every Fermi level, so it isn't bound, and would last only while they can't move.", "HSE06": 11.1, "DD-r²SCAN": 11.1, "r²SCAN": 10.7}, {"member": "Mg on a site of Si", "HSE06": 11.9, "DD-r²SCAN": 12.0, "r²SCAN": 11.8}, {"member": "a vacancy of Si", "HSE06": 4.6, "DD-r²SCAN": 4.8, "r²SCAN": 4.6}], "agreement": {"margin": 0.7, "all methods": {"on_each_member's_sign": {"agree": 5, "disagree": 0, "too_close_to_tell": 1}, "on_each_pair's_order": {"agree": 14, "disagree": 0, "too_close_to_tell": 1}}, "DD-r²SCAN against HSE06": {"on_each_member's_sign": {"agree": 5, "disagree": 0, "too_close_to_tell": 1}, "on_each_pair's_order": {"agree": 14, "disagree": 0, "too_close_to_tell": 1}, "mean_difference": 0.2, "mean_absolute_difference_as_percent_of_the_mean_size": 2.9, "mean_absolute_difference_in_changes_between_members_as_percent_of_their_mean_size": 2.9}, "r²SCAN against HSE06": {"on_each_member's_sign": {"agree": 5, "disagree": 0, "too_close_to_tell": 1}, "on_each_pair's_order": {"agree": 15, "disagree": 0}, "mean_difference": -0.15, "mean_absolute_difference_as_percent_of_the_mean_size": 2.2, "mean_absolute_difference_in_changes_between_members_as_percent_of_their_mean_size": 3.2}}}]}